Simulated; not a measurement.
{"series": "Ta in place of Ir at the dislocations of Ir", "what_changes": "the dislocation", "about": "These values are gathered from the members' own records, and the series may have further members that aren't given here. A pair of members is compared in the methods that have both. The methods disagree on it if two put it in opposite orders, each by more than any stated margin, and it's otherwise too close to tell if one is within that margin. Signs are counted likewise. A percentage is null where the mean size is within the margin. Agreement between methods doesn't show that they're right.", "quantities": [{"quantity": "the binding energy at the best place found, in eV (positive for attraction)", "methods_and_checks": ["Plane-wave PAW DFT, on periodic arrays of dislocations 1 to 4 nm apart. PBEsol relaxed the structures, or RPBE those of Fe, Co and Ni, and the other methods are single points. This kind of calculation narrowly missed its check against measurements. r²SCAN gave 9 of 13 bindings within a factor of 1.5 (median error 18%), while H in Al, N in Fe, O in Ta and Ag in Al were 36 to 70% too weak. Differences between like cases had 13 of 16 signs right, but a median error of 53%, where 50% was allowed. That covers only the hosts Al, Fe, Ni, Cu, Ag, Ta and W."], "members": [{"member": "1/2⟨110⟩ 60° dislocation"}, {"member": "1/2⟨110⟩ edge dislocation", "RPBE": 0.6}]}]}